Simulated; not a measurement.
{"formula": "La2RhIr3Si4", "space_group": "P-4m2", "property": "orbital make-up of the electronic states", "method": {"name": "r²SCAN, with Löwdin's projections of the states", "program": "our DFT code", "known_error": "In our tests on 61 crystals, our DFT code and VASP agreed within 0.05 eV on a centre and 1 point on a share nine times in ten, but another choice of orbitals often changes a share by 10 to 60% of itself, and typically moves a centre by 0.1 eV, or by 0.3 for an early metal's d and 0.7 for a metal's p."}, "notes": ["Our DFT code projects the states on free atoms' orbitals, made orthogonal by Löwdin's method, and our own script averages over energy, so counts and shares are approximate.", "A shell's centre is the mean energy of the middle 80% of its filled states, over all its element's atoms, and its marks are the means around their 10% and 90% points. Its count includes its share of the bonds, so a formally empty shell has one too.", "Energies are from the Fermi level, and states are counted down to −12 eV, or −17 for La 5d and Si 3p. A shell may have gaps between its marks, so its centre is a mean and needn't be a level. Weight in a distant band can pull a mark far out, and the centre too.", "Densities of states are of both spins, and are converged to about 5%, except beside narrow peaks and in dips. Those at the Fermi level are averaged over about 0.1 eV, so beside a steep edge they take in its tail.", "The rest of the states lies in shells that aren't named, such as most elements' outer s, or in no orbital, as between the atoms. Most metals' empty p shells aren't projected on, so their neighbours' counts and shares take in part of that weight.", "The d shell of La is wide enough to take in part of the neighbours' states, so its weight in the filled states and at the Fermi level can be too high.", "The f shell of La is empty in the free atom, so its count is mixed in from other states, and its weight in the filled states and at the Fermi level depends much on the projection.", "These states are calculated without spin–orbit coupling, which would split Ir 5d."], "structure": {"cell": {"a": 4.124, "c": 10.381}, "sites": [["La", "2g", 0, 0.5, 0.2504], ["Rh", "1a", 0, 0, 0], ["Ir", "1b", 0.5, 0.5, 0], ["Ir", "1c", 0.5, 0.5, 0.5], ["Ir", "1d", 0, 0, 0.5], ["Si", "2g", 0, 0.5, 0.6204], ["Si", "2g", 0, 0.5, 0.8803]], "relaxed_in": "r²SCAN", "starting_structure": "a guess, made by putting other elements into another crystal's structure, and relaxing or resizing it with learned potentials"}, "values": {"filled_shells": {"La 5d": {"electrons_per_atom": 2.3, "centre_eV": -3.16, "lower_mark_eV": -8.4, "upper_mark_eV": -0.4}, "La 4f": {"electrons_per_atom": 0.2, "centre_eV": -2.39, "lower_mark_eV": -6.0, "upper_mark_eV": -0.3}, "Rh 4d": {"electrons_per_atom": 8.3, "centre_eV": -3.51, "lower_mark_eV": -5.9, "upper_mark_eV": -1.8}, "Ir 5d": {"electrons_per_atom": 8.0, "centre_eV": -3.77, "lower_mark_eV": -6.3, "upper_mark_eV": -1.8}, "Si 3p": {"electrons_per_atom": 2.7, "centre_eV": -4.21, "lower_mark_eV": -7.1, "upper_mark_eV": -1.3}}, "states_at_the_fermi_level_per_eV_per_atom": 0.38, "mean_states_per_eV_per_atom_in_ranges_from_the_fermi_level": {"−1.5 to 0 eV": 0.39, "−0.3 to 0 eV": 0.3, "0 to 0.3 eV": 0.4, "0 to 1.5 eV": 0.53}, "shares_at_the_fermi_level_percent": {"La 5d": 32, "Ir 5d": 21, "Si 3p": 20, "Rh 4d": 8, "La 4f": 5, "the rest": 14}, "states_at_the_fermi_level_per_eV_per_atom_of_its_element": {"La 5d": 0.6, "La 4f": 0.092, "Rh 4d": 0.28, "Ir 5d": 0.26, "Si 3p": 0.19}}, "ground_state": {"method": "r²SCAN", "program": "our DFT code", "energy_above_hull_meV_per_atom": 0, "magnetic_order": "none"}, "notes_on_the_results": {"notes": ["Within 1.5 eV of the Fermi level the density of states, per eV and atom and averaged over about 0.1 eV, is highest (0.91) at +1.00 eV. It stays above half of that from +0.38 to +1.23 eV. Within 1.5 eV of the Fermi level it is lowest (0.28) at −0.20 eV."]}, "run_times": {"this_property": ["Our DFT code, r²SCAN single point with density of states (10 atoms, 324 k-points, 1,792-point k-mesh for the density of states): 30 s on 16 vCPUs (AMD EPYC)."]}}